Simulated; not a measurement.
{"series": "Adsorption of AlMe2(OiPr) on metals with adsorbed O", "what_changes": "the metal, with its usual cover of O", "about": "These values are gathered from the members' own records, and the series may have further members that aren't given here. A pair of members is compared in the methods that have both. The methods disagree on it if two put it in opposite orders, each by more than any stated margin, and it's otherwise too close to tell if one is within that margin. Signs are counted likewise. A percentage is null where the mean size is within the margin. Agreement between methods doesn't show that they're right.", "quantities": [{"quantity": "adsorption energy, in eV", "methods_and_checks": ["Plane-wave PAW DFT, with one adsorbate in a periodic slab's cell. A learned potential proposed the poses, r²SCAN+rVV10 relaxed the best, and the other functionals took its lowest structure, which they relaxed again on metals and left as it was elsewhere, so another form may be lower in them. Each value is for the lowest structure found in which the adsorbate stays whole, counted from the clean slab and the free adsorbate, and is negative for binding. A member that reacted in every start, or in effect in its lowest structure, is missing. Reactions weren't searched for and no barrier was calculated, so a member with no remark on a lower product may be only metastable too. Members can also differ in their cell, as each one's coverage shows, and unlike surfaces in their slab's thickness and in how fully they're ended."], "members": [{"member": "Mo(110), with half a layer of O in threefold hollows (2×1)", "note": "0.9 per nm²; Al bonded to the surface's O at 1.85 Å; counted from the monomer, though its vapour can be largely dimers; the search also met a lower product of a reaction, at -3.25 eV in r²SCAN+rVV10; its class is unchecked against measurements", "r²SCAN+rVV10": -2.54, "rev-vdW-DF2": -2.15, "vdW-DF2": -1.8}, {"member": "Ru(0001), with a quarter layer of O in hcp hollows (2×2)", "note": "1.0 per nm²; Al bonded to the surface's O at 1.86 Å; counted from the monomer, though its vapour can be largely dimers; its class is unchecked against measurements", "r²SCAN+rVV10": -2.53, "rev-vdW-DF2": -2.15, "vdW-DF2": -1.87}, {"member": "W(110), with half a layer of O in threefold hollows (2×1)", "note": "0.9 per nm²; O bonded to the surface's W at 2.11 Å; counted from the monomer, though its vapour can be largely dimers; the search also met a lower product of a reaction, at -2.86 eV in r²SCAN+rVV10; its class is unchecked against measurements", "r²SCAN+rVV10": -2.44, "rev-vdW-DF2": -2.1, "vdW-DF2": -1.86}, {"member": "Ir(111), with a quarter layer of O in fcc hollows (2×2)", "note": "1.0 per nm²; Al bonded to the surface's O at 1.86 Å; counted from the monomer, though its vapour can be largely dimers; the search also met a lower product of a reaction, at -3.53 eV in r²SCAN+rVV10; its class is unchecked against measurements", "r²SCAN+rVV10": -2.42, "rev-vdW-DF2": -2.03, "vdW-DF2": -1.65}], "agreement": {"margin": 0.05, "all methods": {"on_each_member's_sign": {"agree": 4, "disagree": 0}, "on_each_pair's_order": {"agree": 2, "disagree": 1, "too_close_to_tell": 3}}, "rev-vdW-DF2 against r²SCAN+rVV10": {"on_each_member's_sign": {"agree": 4, "disagree": 0}, "on_each_pair's_order": {"agree": 2, "disagree": 0, "too_close_to_tell": 4}, "mean_difference": 0.375, "mean_absolute_difference_as_percent_of_the_mean_size": 15.1, "mean_absolute_difference_in_changes_between_members_as_percent_of_their_mean_size": 35.6}, "vdW-DF2 against r²SCAN+rVV10": {"on_each_member's_sign": {"agree": 4, "disagree": 0}, "on_each_pair's_order": {"agree": 2, "disagree": 1, "too_close_to_tell": 3}, "mean_difference": 0.687, "mean_absolute_difference_as_percent_of_the_mean_size": 27.7, "mean_absolute_difference_in_changes_between_members_as_percent_of_their_mean_size": 144.4}}}]}